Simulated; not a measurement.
{"reaction": "Ti(CH3)Cl3 + SiH4 → Ti(SiH3)(CH3)Cl2 + HCl", "what": "Silylation in the gas: the SiH3 of SiH4 takes the place of Cl on Ti, and that leaves with its H.", "about": "One reaction of two uncharged molecules in the gas. The first is a precursor for atomic layer or chemical vapour deposition, a fragment of one or the product of its earlier exchanges, and the other a co-reactant, etchant, by-product or radical that it may meet. Such reactions run where doses overlap, and are only analogues of those on a surface. The reaction was listed by rule, so the same pair may react faster in another way, and its molecules may never have been made. Each is taken as a monomer, though some, such as BH3 and many of Al's, dimerise. Formulas show which atoms are joined, and no multiple bonds.", "method": {"program": "PySCF 2.15.1, in Gaussian basis sets with density fitting. Elements beyond Kr have scalar-relativistic core potentials, and lighter ones no relativity.", "search": "The learned potential OrbMol-v2 searched each molecule's shapes, conformers and spins. It sought the path from random guesses with the bonds half made, and by drawing the free molecules together, and followed each saddle down on both sides. Isomers of one complex are taken to interconvert freely.", "structures": "The lowest few forms of each molecule and the lowest path's saddles were relaxed in ωB97X-D3(BJ), in def2-TZVP with def2-SVP on C and H. So were that path's intermediates, and the reactants' complex and the deepest one where the potential binds them by over 34 kJ/mol, in one whole spin. That functional also gave the harmonic vibrations (by finite differences), the dipoles, the Mayer bond orders and the Hirshfeld charges, whose free atoms are spherical, spin-restricted Hartree–Fock ones.", "energies": "Single points on those structures in def2-TZVPD, with no counterpoise correction. ωB97M-V is the main method, and each molecule has the spin that is lowest in it. Open shells are unrestricted, and so is a singlet saddle, pair's complex or molecule with a partly filled d shell, where ωB97X-D3(BJ) finds that lower. Those states were tested for stability only in that functional, from which the others start. The d⁰ molecules of Cr, Ru and Os were tested too, unless a doubt says otherwise, but are taken as open shells only where all four functionals prefer that by 8 kJ/mol or more, since exact exchange favours it. Other singlet molecules are restricted and untested. r²SCAN has no exact exchange, and usually puts barriers too low. Spin–orbit coupling is left out, but for the levels of free O, OH and halogen atoms, which are from separate first-order PBE0 runs in our DFT code.", "CCSD(T)": "On restricted Hartree–Fock orbitals with a frozen core, in def2-TZVPP, plus MP2's change on going to def2-QZVPP. It isn't extrapolated to a complete basis. Transition metals' outer s and p shells, and the d shells of Ga to Br and In to I, are correlated in these valence bases with no counterpoise correction, which overbinds their saddles and complexes (by up to 26 kJ/mol, or 39%, in a few tests in MP2).", "thermal_terms": "Ideal gases at 1 bar, of rigid rotors with unscaled harmonic vibrations, each in one conformer. The entropy of modes under about 100 cm⁻¹ is damped by Grimme's formula. All the methods share these terms.", "rates": "Transition-state theory from the free reactants over each saddle, with Eckart's tunnelling. That is in series with their meeting, as hard spheres 5 Å across, and with the products' parting, by detailed balance with such a meeting (or for a single product, with its falling apart at kT/h). They're forward rates, in the limit of high pressure, with any complex in a steady state. An error of 10 kJ/mol changes one eightfold at 300 °C. The shared entropies' error can be tenfold too, and isn't in the spread."}, "known_errors": ["Against measurements on small molecules, ωB97M-V missed three of our five marks. Its reaction enthalpies are off by 7 kJ/mol on average (8%) in 27 cases with no transition metal, which passed, and by 20 (24%) in 14 with one, which missed. Its 16 rates of abstraction are off threefold on average, which passed. Its 12 other rates are off twentyfold, and their changes between like cases by 106%, which missed. The worst are its only two of transition metals: Ti(NMe2)4 with NH3 is ten million times too slow, for no known reason, and Fe(CO)4 with H2, which changes spin, 20,000 times too fast. Its 20 activation energies are off by 7 kJ/mol (42%), which missed. In that order CCSD(T), which lacks that Ti case, is off by 6%, 16%, elevenfold, eightfold and 21%. Four more cases have no calculated rate. Nearly all the rates are of silanes and germanes, and none is of Mo, W, Ru, Rh or Ir, nor of an exchange between centres, a silylation, an addition to an oxo or a transfer of O.", "In 47 random cases with a rate, most of them small, a separate search from other random starts gave one over ten times higher in 1 (2%), by 300,000 times, and over ten times lower in 2.", "DFT refines only the potential's lowest saddle for a stage, unless that fails. "], "molecules": {"Ti(CH3)Cl3": {"spin": "singlet", "reacting_bonds": ["Ti–Cl 2.17 Å, order 1.15"], "dipole_D": 1.74, "symmetry_number": 3}, "SiH4": {"spin": "singlet", "reacting_bonds": ["H–Si 1.48 Å, order 0.96"], "dipole_D": 0.0, "symmetry_number": 12}, "Ti(SiH3)(CH3)Cl2": {"spin": "singlet", "reacting_bonds": ["Ti–Si 2.53 Å, order 0.95"], "dipole_D": 1.67, "symmetry_number": 1}, "HCl": {"spin": "singlet", "reacting_bonds": ["H–Cl 1.28 Å, order 0.99"], "dipole_D": 1.26, "symmetry_number": 1}}, "reaction_enthalpy_at_298_K_kJ_mol": {"ωB97M-V": 179.0, "PW6B95-D3(BJ)": 182.2, "PBE0-D3(BJ)": 177.1, "r²SCAN-D4": 194.2, "CCSD(T)": 186.7, "range": "17.1 kJ/mol, 9% of their mean size", "signs": "agree"}, "of_which_zero_point_kJ_mol": -6.9, "reaction_entropy_at_298_K_J_mol_K": 28.5, "ωB97M-V_reaction_free_energy_at_1_bar_kJ_mol": {"100 °C": 169.0, "200 °C": 166.8, "300 °C": 164.6, "400 °C": 162.4}, "paths": [{"whole_spin": "singlet", "tries": 192, "path": "The lowest found. A lower one may exist.", "stages": [{"saddle_between": "the reactants' complex and the products' complex, by descents in DFT", "imaginary_mode_cm-1": "369i", "enthalpy_over_the_free_reactants_at_298_K_kJ_mol": {"ωB97M-V": 189.8, "PW6B95-D3(BJ)": 183.8, "PBE0-D3(BJ)": 170.3, "r²SCAN-D4": 182.2, "CCSD(T)": 191.8, "range": "21.5 kJ/mol, 12% of their mean size", "signs": "agree"}, "of_which_zero_point_kJ_mol": 0.5, "entropy_at_298_K_J_mol_K": -142.8, "parting": ["Ti–Cl 2.53 Å, order 0.54", "H–Si 2.03 Å, order 0.15"], "forming": ["Ti–Si 2.61 Å, order 0.78", "H–Cl 1.39 Å, order 0.64"], "other_bonds_between_the_two": ["Ti–H 2.08 Å, order 0.14", "C–Si 2.69 Å, order 0.12"], "charge_on_the_first_reactants_atoms_e": -0.05, "structure_Å": "Ti 0.00 0.00 0.00; C 0.42 -0.58 -1.92; H -0.03 0.03 -2.71; H 0.45 -1.64 -2.20; H 1.47 -0.24 -1.77; Cl 0.16 2.17 -0.31; Cl -1.58 0.27 1.96; Cl 1.36 -1.34 1.08; Si -2.03 -1.28 -1.05; H -3.30 -1.34 -0.25; H -2.39 -0.68 -2.35; H -1.57 -2.68 -1.20; H -1.90 -0.35 0.75"}]}], "rates": {"°C": [100, 200, 300, 400], "log10_rate_constant_cm3_per_molecule_and_s": {"ωB97M-V": [-40.4, -34.7, -30.9, -28.2], "PW6B95-D3(BJ)": [-39.6, -34.0, -30.3, -27.7], "PBE0-D3(BJ)": [-37.8, -32.5, -29.1, -26.7], "r²SCAN-D4": [-39.4, -33.9, -30.2, -27.6], "CCSD(T)": [-40.7, -34.9, -31.1, -28.3], "range": [2.9, 2.4, 2.0, 1.6]}, "ωB97M-V_log10_chance_per_collision": [-31.1, -25.3, -21.6, -18.9], "ωB97M-V_limited_at_300_°C_by": "a saddle", "ωB97M-V_tunnelling_factor_at_the_highest_saddle": [1.1, 1.1, 1.0, 1.0]}, "run_times": ["search over shapes, conformers and spins, with the learned potential OrbMol-v2, 4 runs (2 to 11 atoms): 10 to 23 s each on 4 vCPUs (AMD EPYC, Intel Xeon).", "ωB97X-D3(BJ) relaxations and vibrations, and single points in four functionals, in PySCF, 2 runs (8 to 11 atoms): 237 to 342 s each on 8 vCPUs (AMD EPYC).", "ωB97X-D3(BJ) relaxations and vibrations, and single points in four functionals, in PySCF, 2 runs (2 to 5 atoms): 8 to 24 s each on 4 vCPUs (AMD EPYC).", "search for a reaction's path, with the learned potential OrbMol-v2, 2 runs (13 atoms): 227 to 613 s each on 16 vCPUs (AMD EPYC).", "ωB97X-D3(BJ) saddle search and vibrations, and single points in four functionals, in PySCF (13 atoms): 1,479 s on 8 vCPUs (AMD EPYC).", "CCSD(T) in a triple-zeta basis, and MP2 in that and a quadruple-zeta one, in PySCF, 2 runs (11 to 13 atoms): 587 to 2,980 s each on 16 vCPUs (AMD EPYC).", "CCSD(T) in a triple-zeta basis, and MP2 in that and a quadruple-zeta one, in PySCF (8 atoms): 796 s on 8 vCPUs (AMD EPYC).", "CCSD(T) in a triple-zeta basis, and MP2 in that and a quadruple-zeta one, in PySCF, 2 runs (2 to 5 atoms): 4 to 38 s each on 4 vCPUs (AMD EPYC)."]}